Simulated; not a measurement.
{"formula": "Ba3ScRhO6", "space_group": "R-3c", "property": "phonon spectrum", "method": {"name": "harmonic phonons by finite displacements in r²SCAN", "program": "The DFT code for the forces and phonopy 4.13 for the interpolation, with our own scripts for the force constants and sums", "known_error": "In our tests of r²SCAN on insulators without moments, the highest optical frequency at Γ, without any longitudinal shift, was typically 1.3% from the measured one (91 crystals) and the entropy at 298 K 1.2% (62), with nine in ten within about 6 and 4%, but one soft polar mode was 30% too low."}, "notes": ["The force constants are from frozen waves at 4 distinct wavevectors, on a superlattice that is at least 13 Å across.", "The LO–TO splitting is from Born charges and ε∞ found by perturbation theory with r²SCAN.", "The optical frequencies at Γ are without the shift of the longitudinal modes.", "The sums over the modes are given whether or not the crystal survives to each temperature, and leave out anharmonicity and thermal expansion.", "An instability between the calculated wavevectors could be missed, as could a weak one to a uniform strain.", "The Debye temperature is that of a Debye spectrum with the same mean frequency, and can lie far from the usual one, which rests on the sound waves.", "The dispersion's lines are in the reciprocal axes of the conventional cell, and run from Γ up to the wave that doubles the primitive cell. A point with * is interpolated, which is least sure for the lowest branches, and can make a real mode imaginary. At ζ = 0 the longitudinal modes have their shift for that direction.", "Wavevectors q are in the reciprocal axes of the conventional cell.", "The remaining notes are on the crystal's structure and ground state.", "In our tests on compounds of Rh, Ir, Pd, Pt or Au with oxygen or a halogen, the gap in r²SCAN was typically 30 to 50% narrower than HSE06's, which may itself be too wide."], "structure": {"cell": {"a": 10.203, "c": 11.256}, "sites": [["Ba", "18e", 0.3681, 0, 0.25], ["Sc", "6a", 0, 0, 0.25], ["Rh", "6b", 0, 0, 0], ["O", "36f", 0.0186, 0.1636, 0.3798]], "relaxed_in": "r²SCAN", "starting_structure": "a guess, made by putting other elements into another crystal's structure, and relaxing or resizing it with learned potentials"}, "values": {"has_imaginary_modes": false, "highest_frequency_cm-1": 597, "optical_frequencies_at_gamma_cm-1": [85, 88, 88, 90, 93, 95, 95, 113, 115, 115, 122, 128, 128, 137, 140, 140, 153, 153, 158, 158, 204, 204, 204, 205, 225, 256, 258, 261, 261, 262, 262, 270, 293, 314, 314, 337, 337, 356, 356, 363, 363, 367, 367, 369, 369, 387, 393, 393, 394, 462, 472, 472, 473, 492, 499, 499, 516, 517, 517, 532, 532, 549, 577], "highest_longitudinal_frequency_at_gamma_cm-1": 597, "frequencies_at_zone_boundary_cm-1": {"q = (1/2, 0, 1/2)": [62, 62, 71, 71, 91, 91, 93, 93, 105, 105, 107, 107, 115, 115, 123, 123, 140, 140, 154, 154, 161, 161, 173, 173, 198, 198, 218, 218, 221, 221, 268, 268, 293, 293, 305, 305, 314, 314, 334, 334, 353, 353, 363, 363, 369, 369, 372, 372, 381, 381, 412, 412, 476, 476, 482, 482, 489, 489, 501, 501, 523, 523, 561, 561, 571, 571], "q = (0, 1/2, 1)": [70, 74, 82, 83, 84, 88, 92, 92, 101, 101, 103, 108, 112, 122, 125, 127, 130, 134, 152, 153, 158, 167, 173, 181, 200, 202, 220, 225, 233, 253, 257, 259, 262, 267, 280, 296, 300, 329, 333, 335, 346, 359, 360, 366, 368, 370, 372, 383, 386, 390, 395, 431, 468, 472, 477, 478, 492, 495, 497, 513, 531, 535, 538, 556, 577, 583], "q = (0, 0, 3/2)": [85, 85, 86, 86, 86, 86, 103, 103, 103, 103, 114, 114, 114, 114, 129, 129, 139, 139, 158, 158, 158, 158, 159, 159, 182, 182, 216, 216, 216, 216, 280, 280, 289, 289, 289, 289, 303, 303, 345, 345, 345, 345, 371, 371, 371, 371, 379, 379, 379, 379, 388, 388, 479, 479, 489, 489, 489, 489, 510, 510, 545, 545, 545, 545, 572, 572]}, "dispersion_cm-1": {"(ζ, 0, 0)": {"ζ = 0": [0, 0, 0, 85, 88, 88, 90, 93, 95, 95, 113, 115, 115, 122, 128, 128, 137, 140, 140, 153, 156, 158, 204, 204, 204, 205, 217, 225, 256, 258, 261, 261, 262, 263, 270, 293, 314, 316, 337, 337, 356, 356, 363, 365, 367, 368, 369, 369, 387, 393, 394, 410, 462, 472, 473, 477, 492, 499, 499, 516, 517, 532, 532, 549, 577, 597], "ζ = 3/4*": [66, 75, 76, 77, 83, 89, 96, 98, 101, 103, 108, 113, 117, 120, 123, 126, 130, 136, 140, 156, 157, 161, 177, 184, 197, 207, 215, 226, 237, 245, 255, 260, 263, 270, 280, 297, 305, 313, 336, 340, 356, 359, 362, 364, 370, 371, 372, 373, 390, 390, 395, 427, 470, 473, 474, 479, 493, 493, 497, 519, 532, 533, 542, 558, 572, 582], "ζ = 3/2": [70, 74, 82, 83, 84, 88, 92, 92, 101, 101, 103, 108, 112, 122, 125, 127, 130, 134, 152, 153, 158, 167, 173, 181, 200, 202, 220, 225, 233, 253, 257, 259, 262, 267, 280, 296, 300, 329, 333, 335, 346, 359, 360, 366, 368, 370, 372, 383, 386, 390, 395, 431, 468, 472, 477, 478, 492, 495, 497, 513, 531, 535, 538, 556, 577, 583]}, "(ζ, ζ, 0)": {"ζ = 0": [0, 0, 0, 85, 88, 88, 90, 93, 95, 95, 113, 115, 115, 122, 128, 128, 137, 140, 140, 153, 156, 158, 204, 204, 204, 205, 217, 225, 256, 258, 261, 261, 262, 263, 270, 293, 314, 316, 337, 337, 356, 356, 363, 365, 367, 368, 369, 369, 387, 393, 394, 410, 462, 472, 473, 477, 492, 499, 499, 516, 517, 532, 532, 549, 577, 597], "ζ = 1/3*": [51, 61, 79, 84, 87, 88, 91, 100, 101, 105, 106, 108, 113, 117, 124, 126, 130, 131, 139, 153, 158, 166, 186, 196, 203, 203, 216, 226, 240, 254, 257, 261, 262, 268, 275, 295, 303, 326, 336, 339, 349, 359, 359, 361, 368, 370, 373, 379, 383, 393, 394, 425, 467, 471, 475, 478, 495, 496, 502, 513, 518, 537, 538, 553, 580, 585], "ζ = 1/2": [70, 74, 82, 83, 84, 88, 92, 92, 101, 101, 103, 108, 112, 122, 125, 127, 130, 134, 152, 153, 158, 167, 173, 181, 200, 202, 220, 225, 233, 253, 257, 259, 262, 267, 280, 296, 300, 329, 333, 335, 346, 359, 360, 366, 368, 370, 372, 383, 386, 390, 395, 431, 468, 472, 477, 478, 492, 495, 497, 513, 531, 535, 538, 556, 577, 583]}, "(0, 0, ζ)": {"ζ = 0": [0, 0, 0, 85, 88, 88, 90, 93, 95, 95, 115, 115, 122, 125, 128, 128, 137, 140, 140, 153, 153, 158, 158, 204, 204, 204, 205, 225, 256, 259, 261, 261, 262, 262, 270, 314, 314, 334, 337, 337, 356, 356, 363, 363, 367, 367, 369, 369, 393, 393, 394, 448, 472, 472, 473, 492, 499, 499, 516, 517, 517, 532, 532, 549, 572, 577], "ζ = 3/4*": [57, 57, 81, 81, 81, 92, 92, 102, 102, 105, 105, 106, 117, 118, 127, 127, 138, 138, 157, 157, 160, 160, 160, 183, 196, 200, 217, 217, 224, 224, 263, 279, 279, 280, 282, 307, 314, 314, 333, 333, 355, 355, 366, 366, 372, 372, 373, 373, 388, 388, 390, 440, 476, 476, 476, 479, 487, 487, 490, 523, 523, 545, 553, 553, 567, 577], "ζ = 3/2": [85, 85, 86, 86, 86, 86, 103, 103, 103, 103, 114, 114, 114, 114, 129, 129, 139, 139, 158, 158, 158, 158, 159, 159, 182, 182, 216, 216, 216, 216, 280, 280, 289, 289, 289, 289, 303, 303, 345, 345, 345, 345, 371, 371, 371, 371, 379, 379, 379, 379, 388, 388, 479, 479, 489, 489, 489, 489, 510, 510, 545, 545, 545, 545, 572, 572]}}, "density_of_states": {"bin_width_cm-1": 40, "percent_of_modes": [0, 4, 16, 11, 6, 7, 6, 6, 7, 13, 2, 4, 8, 5, 4]}, "mean_frequency_cm-1": 285, "mean_frequency_by_element_cm-1": {"Ba": 111, "Sc": 289, "Rh": 242, "O": 378}, "debye_temperature_of_the_mean_frequency_K": 546, "widest_gap_cm-1": 14, "branch_groups": [{"branches": 52, "range_cm-1": [0, 448], "kinetic_energy_percent": {"O": 45, "Ba": 35, "Sc": 11}}, {"branches": 14, "range_cm-1": [462, 597], "kinetic_energy_percent": {"O": 91}}], "zero_point_energy_meV_per_atom": 53.0, "vibrational_free_energy_meV_per_atom": {"50 K": 53, "100 K": 50, "200 K": 38, "298 K": 18, "600 K": -84, "1000 K": -276}, "vibrational_entropy_J_per_K_mol_atoms": {"50 K": 1.9, "100 K": 6.8, "200 K": 16.3, "298 K": 24.0, "600 K": 39.7, "1000 K": 52.1}, "isochoric_heat_capacity_J_per_K_mol_atoms": {"50 K": 4.3, "100 K": 10.0, "200 K": 17.4, "298 K": 20.8, "600 K": 23.7, "1000 K": 24.5}, "isochoric_specific_heat_at_298_K_J_per_g_K": 0.349, "mean_on_site_force_constant_N_per_m": {"Ba": 114, "Sc": 247, "Rh": 463, "O": 149}, "rms_displacement_along_one_axis_at_298_K_Å": {"Ba": 0.078, "Sc": 0.066, "Rh": 0.059, "O": 0.083}, "rms_displacement_along_one_axis_at_0_K_Å": {"Ba": 0.035, "Sc": 0.039, "Rh": 0.03, "O": 0.057}, "rms_displacement_by_axis_at_298_K_Å": {"Ba": {"c": 0.08, "perpendicular to c": 0.076}, "Sc": {"c": 0.067, "perpendicular to c": 0.065}, "Rh": {"c": 0.056, "perpendicular to c": 0.06}, "O": {"c": 0.079, "perpendicular to c": 0.085}}}, "ground_state": {"method": "r²SCAN", "program": "dft", "energy_above_hull_meV_per_atom": 0, "magnetic_order": "none"}, "notes_on_the_results": {"notes": ["The zone's boundary is listed only where a wave doubles the cell. The softest mode there has 74% of its kinetic energy on Ba, 11% on O and 10% on Rh, and moves the atoms mostly perpendicular to c. Ba moves furthest."]}, "run_times": {"this_property": ["r²SCAN single point (22 atoms, 4×4×4 k-mesh): 22 s on 4 vCPUs (AMD EPYC).", "r²SCAN single point, 56 runs: from 13 s (22 atoms, 4×4×4 k-mesh) to 42 s (44 atoms, 32 k-points) on 16 vCPUs (AMD EPYC), summing to 23 min.", "r²SCAN DFPT permittivity and Born charges with their ground state (22 atoms, 54 k-points, further k-points of its own for the field's response): 23 s on 16 vCPUs (AMD EPYC).", "phonopy, phonon spectrum and thermal properties from given force constants (22 atoms): 4 s on 4 vCPUs (AMD EPYC).", "phonopy, phonon density of states from given force constants (22 atoms): 2 s on 4 vCPUs (AMD EPYC).", "phonopy, phonon dispersion from given force constants (22 atoms): 2 s on 4 vCPUs (AMD EPYC).", "Together these used 6.3 vCPU-hours."]}}